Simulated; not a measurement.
{"formula": "LaYMn4Ge4", "space_group": "P4/mmm", "property": "plasma frequency and Fermi velocity", "method": {"name": "r²SCAN", "program": "The DFT code and BoltzTraP2 26.3.1", "known_error": "In our tests on 28 metals, its plasma frequencies missed the measured ones by 13% in the median and were mostly too high, most of all in the magnets Fe and FeSn, at 1.7 and 2.6 times the measured."}, "notes": ["BoltzTraP2 interpolated the bands from 2604 irreducible k-points. The sums over the Fermi surface are at 300 K, without spin–orbit coupling. The plasma frequency is Drude's, unscreened. All electrons are taken to have one mean free path λ, which isn't calculated. Correlations that make electrons heavier are left out.", "These are the figures of the magnetic order that is given, and can change much with that order.", "The remaining notes are on the crystal's structure and ground state.", "r²SCAN can give a metal moments that are too large, or that the real one lacks, and can choose the wrong order.", "r²SCAN's large moments on Mn made several metals' volumes over 5% too large in our tests."], "values": {"plasma_frequency_eV": 1.76, "rms_fermi_velocity_1e5_m_per_s": 1.99, "resistivity_times_mean_free_path_1e-16_ohm_m2": 35.9, "lowest_plasma_frequency_eV": 1.76, "highest_plasma_frequency_eV": 1.77, "resistivity_times_mean_free_path_along_best_axis_1e-16_ohm_m2": 33.8, "resistivity_times_mean_free_path_along_worst_axis_1e-16_ohm_m2": 40.8}, "structure": {"cell": {"a": 4.155, "c": 10.949}, "sites": [["La", "1a", 0, 0, 0], ["Y", "1d", 0.5, 0.5, 0.5], ["Mn", "4i", 0, 0.5, 0.2572], ["Ge", "2g", 0, 0, 0.386], ["Ge", "2h", 0.5, 0.5, 0.123]], "relaxed_in": "r²SCAN", "starting_structure": "a guess, made by putting other elements into another crystal's structure, and relaxing or resizing it with learned potentials"}, "ground_state": {"method": "r²SCAN", "program": "dft", "energy_above_hull_meV_per_atom": 0, "magnetic_order": "antiferromagnetic"}, "notes_on_the_results": {"notes": ["The plasma frequency is 1.76 eV in the ab plane and 1.77 along c, with a root mean square of 1.76. On their own k-mesh, these sums have 0.57 states per eV and atom at the Fermi level.", "The resistivity times λ is 33.8 × 10⁻¹⁶ Ω m² in the ab plane and 40.8 along c, with a harmonic mean of 35.9."]}, "run_times": {"this_property": ["r²SCAN single point with band energies, 19 runs (20 atoms, 288 k-points, spin-polarised): from 52 s (bands at 70 k-points) to 2.8 min (bands at 320 k-points) on 16 vCPUs (AMD EPYC), summing to 37 min.", "BoltzTraP2, band interpolation and Boltzmann transport, 6 runs (20 atoms, 24 bands): from 4 s (40 irreducible k-points) to 50 s (2,604 irreducible k-points) on 4 vCPUs (AMD EPYC), summing to 81 s.", "Together these used 10 vCPU-hours."]}}